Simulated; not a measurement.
{"material": "P-42₁c Pd₄S(110) on P6₃mc BeO(10-10)", "family": "metals on semiconductors and insulators", "design": {"substrate": "BeO", "film": "Pd4S", "fit": 1}, "method": "One abrupt interface between two stoichiometric slabs in vacuum, at 0 K, with the film strained to the substrate. Indices are on the axes of each space group's standard setting. Each crystal was relaxed beforehand in r²SCAN+rVV10 in VASP. The learned potential PET-MAD ranked its faces and endings, and with D3 chose the arrangement, and but for magnetic metals and some other magnets set the film's thinning and inner displacements and each slab's far face, which DFT holds as they are. r²SCAN+rVV10 in our DFT code (PAW, 480 eV, dipole correction) relaxed up to 6 Å on each side of the interface, and the same atoms of each slab alone, for up to three pairs of endings. The values are those of the pair with the highest work of separation less the cost of its two cuts, which is the potential's less what the bare slabs gain in DFT. Band edges are those of the unstrained bulk crystals in HSE06, plus any spin–orbit shift from r²SCAN in VASP, lined up by the atoms' potentials in each slab's middle, and followed to the interface along any field there.", "check_against_measurements": {"summary": "The barriers were compared with published measurements on 249 pairs, whatever face was measured and with a pair's two barriers related by its measured gap, and were 0.45 eV off for electrons and 0.53 for holes (root mean square), with the largest misses on wide gaps. Their differences between two substrates under one metal beat predicting none, though for electrons only narrowly without the gaps of over 5 eV, but those between two metals on one substrate didn't: they were 0.44 eV off against 0.38, though 70% of those measured at 0.2 eV or more had the right sign. The works were compared with those of 62 pairs, mostly from liquid drops on ceramics or glass and then raised by 28% (the median by which the solid metals' calculated surface energies exceed their liquids' measured surface tensions), and were 0.76 J/m² too high on average, most of all on nitrides, SiC and diamond, and their differences were worse than predicting none (1.04 against 0.54 J/m²). The dipole is unchecked. Where two metals' barriers were calculated to differ by 0.65 eV or more, the measured difference was typically a third of that, so a ranking of metals is the calculation's, and may not hold in real contacts. The 25 electron barriers that were calculated at 0.6 eV or less, with 1.5 eV or more for holes, were 0.5 eV too low on average. About a fifth of the library was added after this comparison: most of its magnets, ordered alloys and semimetals, every crystal of over 24 atoms, and those with Pr, Nd or a noble gas. Eleven electron barriers with those metals, seven of them Cr's, were then 0.77 eV off, or 0.43 without Cr on BN, which was 2.2 eV too low. Three more were stopped unfinished.", "properties": {"electron barrier": {"bar": "missed, with an error in a change of substrate of 0.63 eV, against a bar of 0.40 and 1.31 for predicting no change", "least_change_taken_as_resolved": "0.65 eV"}, "hole barrier": {"bar": "missed, with an error in a change of substrate of 0.80 eV, against a bar of 0.40 and 1.71 for predicting no change", "least_change_taken_as_resolved": "0.8 eV"}}, "failed": {"a barrier's change between two metals on one substrate": "an error of 0.44 eV, against a bar of 0.40 and 0.38 for predicting no change", "work of separation": "an error in a change of 1.04 J/m², against a bar of 0.45 and 0.54 for predicting no change"}}, "known_limit": "Against measurements of liquid metals on crystals with a gap, this method's works of separation did worse than predicting no change. They are those of ideal, clean faces, and can be many times the measured ones, above all on diamond, SiC and nitrides.", "warnings": ["Nothing tests how far the two crystals would react in time, or whether this interface could be grown. Other faces, endings or oxygen contents can give very different values."], "substrate": {"formula": "BeO", "space_group": "P6_3mc", "lattice_lengths_A": [2.689, 2.689, 4.366], "face": "(10-10)", "cells_in_the_ending": 1, "outer_planes_before_relaxing": "BeO, BeO at 0.8 Å, BeO at 2.3 Å", "on_the_relaxed_bare_face": "each element's outermost atom lies at a depth of 0.0 Å for O and 0.2 Å for Be", "hse06_gap_eV": 9.59, "r2scan_rvv10_gap_without_spin_orbit_coupling_eV": 8.51, "spin_orbit_coupling_included": false, "bare_ionisation_energy_eV": 8.48, "bare_electron_affinity_eV": -1.11}, "film": {"formula": "Pd4S", "space_group": "P-42_1c", "lattice_lengths_A": [5.136, 5.136, 5.599], "face": "(110)", "cells_in_the_ending": 1, "outer_planes_before_relaxing": "Pd₂, Pd₂ at 0.6 Å, Pd₂ at 1.7 Å, S₂ at 2.1 Å", "on_the_relaxed_bare_face": "each element's outermost atom lies at a depth of 0.0 Å for Pd and 1.8 Å for S", "note": "The lattice lengths are the unstrained crystal's, and the bare levels the strained film's.", "bare_work_function_eV": 4.7}, "fit": "2 cells of Pd₄S(110) on 7 of BeO(10-10), with [1-1-1] along [1-21-6], in 82.2 Å² and 276 atoms; the film is strained by +3.7% and −2.5% in the plane and −0.3% along its normal", "values": {"electron_barrier_eV": 5.65, "hole_barrier_eV": 3.94, "work_of_separation_J_per_m2": 1.09, "shortest_distance_across_A": 2.12, "interface_dipole_eV": 0.16}, "standard_errors": {}, "definitions": {"electron_barrier_eV": "The substrate's conduction edge less the Fermi level.", "hole_barrier_eV": "The Fermi level less the substrate's valence edge.", "work_of_separation_J_per_m2": "The energy to part the interface into two relaxed slabs, with the film still strained.", "shortest_distance_across_A": "The shortest distance between an atom of the substrate and one of the film.", "interface_dipole_eV": "How far joining raises the film's levels against the substrate's, from where a common vacuum level puts them."}, "search": ["the learned potential PET-MAD, with D3's dispersion, relaxed 32 placings of 2 pairs of endings, and has a work of separation of 1.32 J/m² for this one", "BeO ends, before relaxing and in one cell of its face, in BeO, BeO at 0.8 Å, BeO at 2.3 Å", "Pd₄S ends, before relaxing and in one cell of its face, in Pd₂, Pd₂ at 0.6 Å, Pd₂ at 1.7 Å, S₂ at 2.1 Å"], "other_endings": ["in the same DFT with Pd₄S ending in Pd₂, S₂ at 0.4 Å, Pd₂ at 0.9 Å, Pd₂ at 1.9 Å, which ranks 0.42 J/m² behind: electron barrier 5.82 eV, hole barrier 3.78 eV, dipole +0.54 eV and work of separation 0.65 J/m², with a bare work function of 5.24 eV for Pd₄S and Pd–O nearest across (its joined cell's furthest atom, of Be, moved 0.26 Å)"], "bonding": "shortest distance across 2.12 Å (Pd–O, the film's atom first); contacts within 1.17 times their covalent radii and 0.7 Å of both atoms' shortest: Pd–O 6.1 per nm² at 2.12–2.37 Å, Pd–Be 8.5 per nm² at 2.38–2.72 Å", "structure": {"cell_A": [[2.689, 8.732, 0.0], [-8.066, 4.366, 0.0], [0.0, 0.0, 43.2]], "symbols": "Be O Be O Be O Be O Be O Be O Be O Be O Be O Be O Be O Be O Be O Be O Be O Be O Be O Be O Be O Be O Be O Be O Be O Be O Be O Be O Be O Be O Be O Be O Be O Be O Be O Be O Be O Be O Be O Be O Be O Be O Be O Be O Be O Be O Be O Be O Be O Be O Be O Be O Be O Be O Be O Be O Be O Be O Be O Be O Be O Be O Be O Be O Be O Be O Be O Be O Be O Be O Be O Be O Be O Be O Be O Be O Be O Be O Be O Be O Be O Be O Be O Be O Be O Be O Be O Be O Be O Be O Be O Be O Be O Be O Be O Be O Be O Be O Be O Be O Pd Pd S S Pd Pd Pd Pd Pd Pd Pd Pd S S Pd Pd Pd Pd Pd Pd Pd Pd S S Pd Pd Pd Pd Pd Pd Pd Pd S S Pd Pd Pd Pd Pd Pd Pd Pd S S Pd Pd Pd Pd Pd Pd Pd Pd S S Pd Pd Pd Pd Pd Pd Pd Pd S S Pd Pd Pd Pd Pd Pd Pd Pd S S Pd Pd Pd Pd Pd Pd", "substrate_atoms": 196, "positions_from_the_learned_potential_A": [[-2.69, 8.59, 7.03], [-2.69, 7.11, 6.81], [-4.03, 6.56, 7.44], [-4.04, 4.9, 7.51], [-4.03, 8.72, 9.13], [-4.03, 7.09, 9.1], [-2.69, 6.56, 9.85], [-2.69, 4.9, 9.86], [-2.69, 8.73, 11.41], [-2.69, 7.08, 11.41], [-4.03, 6.55, 12.19], [-4.03, 4.9, 12.19], [-4.03, 8.73, 13.74], [-4.03, 7.08, 13.74], [-2.69, 6.55, 14.52], [-2.69, 4.9, 14.52], [-2.69, 8.73, 16.07], [-2.69, 7.08, 16.07], [-4.03, 6.55, 16.85], [-4.03, 4.9, 16.85], [-4.03, 8.74, 18.39], [-4.04, 7.09, 18.41], [-5.38, 6.53, 19.14], [-5.37, 4.91, 19.17], [-2.67, 8.74, 20.75], [-2.7, 7.09, 20.77], [-4.04, 6.43, 21.32], [-4.03, 4.9, 21.47], [-5.38, 4.23, 7.03], [-2.69, 11.48, 6.81], [-4.03, 10.93, 7.44], [-4.04, 9.27, 7.51], [-6.72, 4.35, 9.13], [-4.03, 11.45, 9.1], [-2.69, 10.93, 9.85], [-2.69, 9.27, 9.86], [-5.38, 4.37, 11.41], [-2.69, 11.45, 11.41], [-4.03, 10.92, 12.19], [-4.03, 9.27, 12.19], [-6.72, 4.37, 13.74], [-4.03, 11.45, 13.74], [-2.69, 10.92, 14.52], [-2.69, 9.27, 14.52], [-5.38, 4.37, 16.07], [-2.69, 11.45, 16.07], [-4.03, 10.92, 16.85], [-4.03, 9.27, 16.85], [-6.72, 4.38, 18.39], [-4.03, 11.45, 18.4], [-5.37, 10.91, 19.13], [-5.37, 9.27, 19.16], [-5.41, 4.39, 20.77], [-2.69, 11.47, 20.74], [-4.03, 10.87, 21.32], [-4.02, 9.32, 21.4], [-0.0, 8.59, 7.03], [-0.0, 7.11, 6.81], [-1.35, 6.56, 7.44], [-1.35, 4.9, 7.51], [-1.34, 8.72, 9.13], [-1.35, 7.09, 9.1], [-0.0, 6.56, 9.85], [-0.0, 4.9, 9.86], [-0.0, 8.73, 11.41], [-0.0, 7.08, 11.41], [-1.34, 6.55, 12.19], [-1.34, 4.9, 12.19], [-1.34, 8.73, 13.74], [-1.34, 7.08, 13.74], [-0.0, 6.55, 14.52], [-0.0, 4.9, 14.52], [-0.0, 8.73, 16.07], [-0.0, 7.08, 16.07], [-1.34, 6.55, 16.85], [-1.34, 4.9, 16.85], [-1.34, 8.74, 18.38], [-1.35, 7.09, 18.41], [-2.7, 6.53, 19.12], [-2.69, 4.91, 19.16], [0.02, 8.75, 20.75], [-0.02, 7.1, 20.74], [-1.35, 6.45, 21.27], [-1.35, 4.93, 21.42], [-2.69, 4.23, 7.03], [-2.69, 2.74, 6.81], [-4.03, 2.2, 7.44], [-1.35, 9.27, 7.51], [-4.03, 4.35, 9.13], [-4.03, 2.72, 9.1], [-2.69, 2.19, 9.85], [-0.0, 9.27, 9.86], [-2.69, 4.37, 11.41], [-2.69, 2.72, 11.41], [-1.34, 10.92, 12.19], [-1.34, 9.27, 12.19], [-4.03, 4.37, 13.74], [-4.03, 2.72, 13.74], [-2.69, 2.18, 14.52], [-0.0, 9.27, 14.52], [-2.69, 4.37, 16.07], [-2.69, 2.72, 16.07], [-1.34, 10.92, 16.85], [-1.34, 9.27, 16.85], [-4.04, 4.37, 18.39], [-4.04, 2.72, 18.4], [-2.69, 10.91, 19.13], [-2.68, 9.27, 19.17], [-2.7, 4.37, 20.73], [-2.69, 2.73, 20.71], [-1.34, 10.84, 21.29], [-1.34, 9.3, 21.46], [-5.38, 8.59, 7.03], [-5.38, 7.11, 6.81], [-6.72, 6.56, 7.44], [-6.72, 4.9, 7.51], [-6.72, 8.72, 9.13], [-6.72, 7.09, 9.1], [-5.38, 6.56, 9.85], [-5.38, 4.9, 9.86], [-5.38, 8.73, 11.41], [-5.38, 7.08, 11.41], [-6.72, 6.55, 12.19], [-6.72, 4.9, 12.19], [-6.72, 8.73, 13.74], [-6.72, 7.08, 13.74], [-5.38, 6.55, 14.52], [-5.38, 4.9, 14.52], [-5.38, 8.73, 16.07], [-5.38, 7.08, 16.07], [-6.72, 6.55, 16.85], [-6.72, 4.9, 16.85], [1.34, 4.37, 18.38], [-6.72, 7.09, 18.41], [0.01, 2.16, 19.14], [0.0, 0.54, 19.16], [-5.38, 8.73, 20.73], [-5.37, 7.09, 20.78], [-6.73, 6.44, 21.39], [-6.72, 4.92, 21.47], [-5.38, 12.96, 7.03], [-5.38, 11.48, 6.81], [1.34, 6.56, 7.44], [1.34, 4.9, 7.51], [1.34, 8.72, 9.13], [1.34, 7.09, 9.1], [-5.38, 10.93, 9.85], [-5.38, 9.27, 9.86], [-5.38, 13.1, 11.41], [-5.38, 11.45, 11.41], [1.34, 6.55, 12.19], [1.34, 4.9, 12.19], [1.34, 8.73, 13.74], [1.34, 7.08, 13.74], [-5.38, 10.92, 14.52], [-5.38, 9.27, 14.52], [-5.38, 13.1, 16.07], [-5.38, 11.45, 16.07], [1.34, 6.55, 16.85], [1.34, 4.9, 16.85], [1.35, 8.74, 18.39], [1.34, 7.08, 18.41], [-0.0, 6.54, 19.12], [-0.0, 4.9, 19.16], [0.01, 0.03, 20.79], [-5.37, 11.47, 20.74], [1.35, 6.5, 21.28], [1.35, 4.95, 21.39], [-0.0, 4.23, 7.03], [-0.0, 2.74, 6.81], [-1.35, 2.2, 7.44], [1.34, 9.27, 7.51], [-1.34, 4.35, 9.13], [-1.35, 2.72, 9.1], [-0.0, 2.19, 9.85], [-0.0, 0.54, 9.86], [-0.0, 4.37, 11.41], [-0.0, 2.72, 11.41], [-1.34, 2.18, 12.19], [1.34, 9.27, 12.19], [-1.34, 4.37, 13.74], [-1.34, 2.72, 13.74], [-0.0, 2.18, 14.52], [-0.0, 0.53, 14.52], [-0.0, 4.37, 16.07], [-0.0, 2.72, 16.07], [-1.34, 2.18, 16.85], [1.34, 9.27, 16.85], [-1.35, 4.37, 18.38], [-1.34, 2.72, 18.41], [-2.69, 2.17, 19.12], [-0.0, 9.27, 19.15], [-0.01, 4.37, 20.74], [0.01, 2.73, 20.76], [-1.35, 2.06, 21.28], [1.34, 9.29, 21.43], [0.86, 8.64, 36.39], [-6.96, 4.77, 36.39], [-1.42, 9.27, 36.1], [-5.46, 11.46, 36.11], [-5.69, 9.17, 35.81], [-3.2, 10.73, 35.81], [-0.54, 1.59, 34.59], [0.53, 6.63, 34.59], [-4.84, 12.1, 33.98], [-0.53, 9.22, 33.98], [-5.81, 9.71, 32.92], [-2.9, 10.28, 32.92], [-0.15, 5.98, 32.49], [-1.49, 1.6, 32.49], [1.12, 8.06, 32.08], [-7.18, 5.34, 32.08], [-4.56, 11.37, 31.0], [-6.21, 7.76, 31.0], [-3.52, 8.85, 30.39], [0.81, 5.91, 30.39], [0.88, 8.62, 29.3], [-6.95, 4.79, 29.3], [-1.49, 9.25, 28.88], [-5.53, 11.43, 28.89], [-5.61, 9.16, 28.47], [-3.15, 10.8, 28.47], [-0.53, 1.68, 27.28], [0.6, 6.59, 27.35], [-4.82, 12.24, 26.81], [-0.4, 9.14, 26.81], [-5.45, 9.76, 25.8], [-2.52, 10.45, 25.6], [-0.31, 6.1, 25.23], [-1.65, 1.36, 25.16], [1.18, 7.83, 24.82], [-7.42, 5.28, 24.76], [-4.48, 11.44, 23.8], [-6.21, 7.38, 23.8], [-3.98, 8.83, 23.43], [1.0, 5.48, 23.48], [-4.52, 6.45, 36.39], [-1.58, 6.95, 36.39], [-6.79, 7.08, 36.1], [-2.77, 4.91, 36.11], [-3.0, 2.62, 35.81], [-0.52, 4.18, 35.81], [-3.23, 8.14, 34.59], [-4.85, 4.45, 34.59], [-2.15, 5.55, 33.98], [-5.91, 7.04, 33.98], [-3.12, 3.16, 32.92], [-0.21, 3.73, 32.92], [-5.53, 3.8, 32.49], [-4.18, 8.15, 32.49], [-4.25, 5.88, 32.08], [-1.8, 7.53, 32.08], [-1.87, 4.82, 31.0], [-0.83, 9.95, 31.0], [-0.83, 2.31, 30.39], [-4.56, 3.73, 30.39], [-4.5, 6.43, 29.3], [-1.58, 6.98, 29.3], [-6.86, 7.06, 28.88], [-2.84, 4.88, 28.89], [-2.92, 2.61, 28.47], [-0.46, 4.25, 28.47], [-3.15, 8.25, 27.42], [-4.77, 4.38, 27.26], [-2.17, 5.71, 26.78], [-5.85, 6.9, 26.79], [-2.71, 3.23, 25.76], [0.11, 3.97, 25.84], [-5.63, 3.88, 25.1], [-4.15, 7.99, 25.43], [-4.24, 5.82, 24.8], [-1.85, 7.78, 24.86], [-1.82, 5.26, 23.72], [-0.49, 9.74, 23.55], [-0.88, 2.81, 23.56], [-4.09, 3.56, 23.41]], "relaxed_positions_A": [[-2.69, 8.59, 7.03], [-2.69, 7.11, 6.81], [-4.03, 6.56, 7.44], [-4.04, 4.9, 7.51], [-4.03, 8.72, 9.13], [-4.03, 7.09, 9.1], [-2.69, 6.56, 9.85], [-2.69, 4.9, 9.86], [-2.69, 8.73, 11.41], [-2.69, 7.08, 11.41], [-4.03, 6.55, 12.19], [-4.03, 4.9, 12.19], [-4.03, 8.73, 13.74], [-4.03, 7.08, 13.74], [-2.69, 6.55, 14.52], [-2.69, 4.9, 14.52], [-2.69, 8.73, 16.07], [-2.69, 7.08, 16.07], [-4.03, 6.55, 16.85], [-4.03, 4.9, 16.85], [-4.03, 8.74, 18.41], [-4.03, 7.09, 18.41], [-5.39, 6.54, 19.16], [-5.37, 4.9, 19.16], [-2.66, 8.75, 20.79], [-2.7, 7.09, 20.78], [-4.04, 6.45, 21.36], [-4.03, 4.91, 21.45], [-5.38, 4.23, 7.03], [-2.69, 11.48, 6.81], [-4.03, 10.93, 7.44], [-4.04, 9.27, 7.51], [-6.72, 4.35, 9.13], [-4.03, 11.45, 9.1], [-2.69, 10.93, 9.85], [-2.69, 9.27, 9.86], [-5.38, 4.37, 11.41], [-2.69, 11.45, 11.41], [-4.03, 10.92, 12.19], [-4.03, 9.27, 12.19], [-6.72, 4.37, 13.74], [-4.03, 11.45, 13.74], [-2.69, 10.92, 14.52], [-2.69, 9.27, 14.52], [-5.38, 4.37, 16.07], [-2.69, 11.45, 16.07], [-4.03, 10.92, 16.85], [-4.03, 9.27, 16.85], [-6.72, 4.38, 18.41], [-4.03, 11.45, 18.4], [-5.37, 10.91, 19.15], [-5.38, 9.27, 19.16], [-5.41, 4.38, 20.79], [-2.69, 11.46, 20.74], [-4.03, 10.87, 21.39], [-4.03, 9.31, 21.41], [-0.0, 8.59, 7.03], [-0.0, 7.11, 6.81], [-1.35, 6.56, 7.44], [-1.35, 4.9, 7.51], [-1.34, 8.72, 9.13], [-1.35, 7.09, 9.1], [-0.0, 6.56, 9.85], [0.0, 4.9, 9.86], [0.0, 8.73, 11.41], [0.0, 7.08, 11.41], [-1.34, 6.55, 12.19], [-1.34, 4.9, 12.19], [-1.34, 8.73, 13.74], [-1.34, 7.08, 13.74], [0.0, 6.55, 14.52], [0.0, 4.9, 14.52], [0.0, 8.73, 16.07], [0.0, 7.08, 16.07], [-1.34, 6.55, 16.85], [-1.34, 4.9, 16.85], [-1.34, 8.74, 18.4], [-1.35, 7.08, 18.4], [-2.7, 6.54, 19.15], [-2.69, 4.91, 19.16], [0.01, 8.76, 20.79], [-0.02, 7.1, 20.75], [-1.35, 6.46, 21.33], [-1.36, 4.93, 21.43], [-2.69, 4.23, 7.03], [-2.69, 2.74, 6.81], [-4.03, 2.2, 7.44], [-1.35, 9.27, 7.51], [-4.03, 4.35, 9.13], [-4.03, 2.72, 9.1], [-2.69, 2.19, 9.85], [0.0, 9.27, 9.86], [-2.69, 4.37, 11.41], [-2.69, 2.72, 11.41], [-1.34, 10.92, 12.19], [-1.34, 9.27, 12.19], [-4.03, 4.37, 13.74], [-4.03, 2.72, 13.74], [-2.69, 2.18, 14.52], [0.0, 9.27, 14.52], [-2.69, 4.37, 16.07], [-2.69, 2.72, 16.07], [-1.34, 10.92, 16.85], [-1.34, 9.27, 16.85], [-4.04, 4.37, 18.4], [-4.03, 2.72, 18.4], [-2.69, 10.91, 19.16], [-2.68, 9.26, 19.17], [-2.69, 4.36, 20.75], [-2.69, 2.72, 20.72], [-1.34, 10.85, 21.37], [-1.33, 9.31, 21.49], [-5.38, 8.59, 7.03], [-5.38, 7.11, 6.81], [-6.72, 6.56, 7.44], [-6.72, 4.9, 7.51], [-6.72, 8.72, 9.13], [-6.72, 7.09, 9.1], [-5.38, 6.56, 9.85], [-5.38, 4.9, 9.86], [-5.38, 8.73, 11.41], [-5.38, 7.08, 11.41], [-6.72, 6.55, 12.19], [-6.72, 4.9, 12.19], [-6.72, 8.73, 13.74], [-6.72, 7.08, 13.74], [-5.38, 6.55, 14.52], [-5.38, 4.9, 14.52], [-5.38, 8.73, 16.07], [-5.38, 7.08, 16.07], [-6.72, 6.55, 16.85], [-6.72, 4.9, 16.85], [1.34, 4.37, 18.4], [-6.72, 7.09, 18.4], [0.01, 2.17, 19.16], [0.0, 0.54, 19.15], [-5.38, 8.74, 20.76], [-5.37, 7.09, 20.77], [-6.73, 6.46, 21.45], [-6.72, 4.93, 21.44], [-5.38, 12.96, 7.03], [-5.38, 11.48, 6.81], [1.34, 6.56, 7.44], [1.34, 4.9, 7.51], [1.34, 8.72, 9.13], [1.34, 7.09, 9.1], [-5.38, 10.93, 9.85], [-5.38, 9.27, 9.86], [-5.38, 13.1, 11.41], [-5.38, 11.45, 11.41], [1.34, 6.55, 12.19], [1.34, 4.9, 12.19], [1.34, 8.73, 13.74], [1.34, 7.08, 13.74], [-5.38, 10.92, 14.52], [-5.38, 9.27, 14.52], [-5.38, 13.1, 16.07], [-5.38, 11.45, 16.07], [1.34, 6.55, 16.85], [1.34, 4.9, 16.85], [1.35, 8.74, 18.41], [1.34, 7.08, 18.4], [-0.0, 6.54, 19.15], [-0.0, 4.9, 19.16], [0.01, 0.03, 20.81], [-5.37, 11.47, 20.74], [1.35, 6.51, 21.33], [1.35, 4.96, 21.4], [-0.0, 4.23, 7.03], [-0.0, 2.74, 6.81], [-1.35, 2.2, 7.44], [1.34, 9.27, 7.51], [-1.34, 4.35, 9.13], [-1.35, 2.72, 9.1], [-0.0, 2.19, 9.85], [0.0, 0.54, 9.86], [0.0, 4.37, 11.41], [0.0, 2.72, 11.41], [-1.34, 2.18, 12.19], [1.34, 9.27, 12.19], [-1.34, 4.37, 13.74], [-1.34, 2.72, 13.74], [0.0, 2.18, 14.52], [0.0, 0.53, 14.52], [0.0, 4.37, 16.07], [0.0, 2.72, 16.07], [-1.34, 2.18, 16.85], [1.34, 9.27, 16.85], [-1.34, 4.37, 18.4], [-1.34, 2.72, 18.4], [-2.69, 2.17, 19.14], [-0.01, 9.27, 19.16], [-0.01, 4.36, 20.77], [0.01, 2.73, 20.75], [-1.35, 2.07, 21.35], [1.34, 9.28, 21.41], [0.9, 8.62, 36.46], [-6.92, 4.75, 36.46], [-1.37, 9.25, 36.17], [-5.41, 11.45, 36.17], [-5.65, 9.15, 35.88], [-3.16, 10.71, 35.88], [-0.5, 1.58, 34.65], [0.57, 6.61, 34.66], [-4.8, 12.09, 34.05], [-0.49, 9.21, 34.04], [-5.76, 9.69, 32.99], [-2.86, 10.26, 32.98], [-0.11, 5.96, 32.56], [-1.45, 1.58, 32.56], [1.17, 8.05, 32.15], [-7.14, 5.33, 32.15], [-4.52, 11.35, 31.07], [-6.17, 7.75, 31.07], [-3.48, 8.84, 30.46], [0.86, 5.9, 30.46], [0.93, 8.6, 29.37], [-6.91, 4.78, 29.37], [-1.44, 9.23, 28.95], [-5.48, 11.42, 28.96], [-5.56, 9.14, 28.54], [-3.11, 10.78, 28.54], [-0.49, 1.61, 27.4], [0.57, 6.6, 27.43], [-4.79, 12.16, 26.87], [-0.4, 9.13, 26.86], [-5.54, 9.72, 25.87], [-2.6, 10.4, 25.71], [-0.28, 6.07, 25.29], [-1.61, 1.36, 25.26], [1.18, 7.83, 24.91], [-7.37, 5.27, 24.9], [-4.46, 11.42, 23.86], [-6.24, 7.32, 23.79], [-3.99, 8.8, 23.47], [1.05, 5.48, 23.5], [-4.48, 6.44, 36.46], [-1.54, 6.93, 36.46], [-6.75, 7.07, 36.17], [-2.73, 4.9, 36.17], [-2.96, 2.6, 35.88], [-0.47, 4.16, 35.88], [-3.18, 8.13, 34.65], [-4.8, 4.43, 34.66], [-2.11, 5.54, 34.05], [-5.86, 7.02, 34.04], [-3.08, 3.14, 32.99], [-0.17, 3.71, 32.98], [-5.48, 3.78, 32.56], [-4.14, 8.13, 32.56], [-4.21, 5.86, 32.15], [-1.76, 7.51, 32.15], [-1.83, 4.8, 31.07], [-0.79, 9.93, 31.07], [-0.79, 2.29, 30.46], [-4.52, 3.71, 30.46], [-4.45, 6.42, 29.37], [-1.53, 6.96, 29.37], [-6.82, 7.05, 28.95], [-2.79, 4.87, 28.96], [-2.87, 2.59, 28.54], [-0.42, 4.23, 28.54], [-3.13, 8.17, 27.52], [-4.79, 4.42, 27.36], [-2.15, 5.64, 26.82], [-5.83, 6.95, 26.82], [-2.82, 3.18, 25.79], [0.04, 3.91, 25.87], [-5.56, 3.87, 25.18], [-4.1, 8.05, 25.51], [-4.18, 5.89, 24.87], [-1.82, 7.75, 24.92], [-1.76, 5.25, 23.73], [-0.52, 9.8, 23.66], [-0.91, 2.76, 23.58], [-4.13, 3.66, 23.39]], "largest_force_eV_per_A": 0.06}, "run_times": ["structure search with the learned potential PET-MAD and D3 (276 atoms): 665 s on 16 vCPUs (Intel Xeon).", "r²SCAN+rVV10 potentials and edges of a bulk crystal in our DFT code (4 atoms): 3 s on 16 vCPUs (AMD EPYC).", "HSE06 band edges of a bulk crystal in our DFT code (4 atoms): 4 s on 16 vCPUs (AMD EPYC).", "r²SCAN+rVV10 relaxation of a slab in our DFT code, 5 runs (80 to 276 atoms): 106 to 1,290 s each on 16 vCPUs (AMD EPYC, Intel Xeon).", "r²SCAN+rVV10 single point of a slab in our DFT code, 5 runs (80 to 276 atoms): 169 to 888 s each on 16 vCPUs (Intel Xeon)."]}